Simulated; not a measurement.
{"material": "Pm-3m SrTl(111) on Pnma NdBO₃(011)", "family": "metals on semiconductors and insulators", "design": {"substrate": "NdBO3", "film": "SrTl", "fit": 1}, "method": "One abrupt interface between two stoichiometric slabs in vacuum, at 0 K, with the film strained to the substrate. Indices are on the axes of each space group's standard setting. Each crystal was relaxed beforehand in r²SCAN+rVV10 in VASP. The learned potential PET-MAD ranked its faces and endings, and with D3 chose the arrangement, and but for magnetic metals and some other magnets set the film's thinning and inner displacements and each slab's far face, which DFT holds as they are. r²SCAN+rVV10 in our DFT code (PAW, 480 eV, dipole correction) relaxed up to 6 Å on each side of the interface, and the same atoms of each slab alone, for up to three pairs of endings. The values are those of the pair with the highest work of separation less the cost of its two cuts, which is the potential's less what the bare slabs gain in DFT. Band edges are those of the unstrained bulk crystals in HSE06, plus any spin–orbit shift from r²SCAN in VASP, lined up by the atoms' potentials in each slab's middle, and followed to the interface along any field there.", "check_against_measurements": {"summary": "The barriers were compared with published measurements on 249 pairs, whatever face was measured and with a pair's two barriers related by its measured gap, and were 0.45 eV off for electrons and 0.53 for holes (root mean square), with the largest misses on wide gaps. Their differences between two substrates under one metal beat predicting none, though for electrons only narrowly without the gaps of over 5 eV, but those between two metals on one substrate didn't: they were 0.44 eV off against 0.38, though 70% of those measured at 0.2 eV or more had the right sign. The works were compared with those of 62 pairs, mostly from liquid drops on ceramics or glass and then raised by 28% (the median by which the solid metals' calculated surface energies exceed their liquids' measured surface tensions), and were 0.76 J/m² too high on average, most of all on nitrides, SiC and diamond, and their differences were worse than predicting none (1.04 against 0.54 J/m²). The dipole is unchecked. Where two metals' barriers were calculated to differ by 0.65 eV or more, the measured difference was typically a third of that, so a ranking of metals is the calculation's, and may not hold in real contacts. The 25 electron barriers that were calculated at 0.6 eV or less, with 1.5 eV or more for holes, were 0.5 eV too low on average. About a fifth of the library was added after this comparison: most of its magnets, ordered alloys and semimetals, every crystal of over 24 atoms, and those with Pr, Nd or a noble gas. Eleven electron barriers with those metals, seven of them Cr's, were then 0.77 eV off, or 0.43 without Cr on BN, which was 2.2 eV too low. Three more were stopped unfinished.", "properties": {"electron barrier": {"bar": "missed, with an error in a change of substrate of 0.63 eV, against a bar of 0.40 and 1.31 for predicting no change", "least_change_taken_as_resolved": "0.65 eV"}, "hole barrier": {"bar": "missed, with an error in a change of substrate of 0.80 eV, against a bar of 0.40 and 1.71 for predicting no change", "least_change_taken_as_resolved": "0.8 eV"}}, "failed": {"a barrier's change between two metals on one substrate": "an error of 0.44 eV, against a bar of 0.40 and 0.38 for predicting no change", "work of separation": "an error in a change of 1.04 J/m², against a bar of 0.45 and 0.54 for predicting no change"}}, "known_limit": "Against measurements of liquid metals on crystals with a gap, this method's works of separation did worse than predicting no change. They are those of ideal, clean faces, and can be many times the measured ones, above all on diamond, SiC and nitrides.", "warnings": ["The 4f electrons of Nd are held in the core, as for a trivalent atom, by pslibrary's PAW files with an added f projector that was set by agreement with VASP.", "In real NdBO₃, 4f levels can lie inside this gap, which may then be narrower by half an eV or more, and neither code has them.", "Nothing tests how far the two crystals would react in time, or whether this interface could be grown. Other faces, endings or oxygen contents can give very different values."], "caution": "Some of these results are doubtful; see the notes after them.", "substrate": {"formula": "NdBO3", "space_group": "Pnma", "lattice_lengths_A": [5.695, 5.04, 8.076], "face": "(011)", "cells_in_the_ending": 1, "outer_planes_before_relaxing": "Nd₂O₂, O₄ at 0.7 Å, B₄ at 1.4 Å, O₄ at 2.2 Å", "on_the_relaxed_bare_face": "each element's outermost atom lies at a depth of 0.0 Å for O, 0.2 Å for Nd and 1.3 Å for B", "hse06_gap_eV": 6.42, "r2scan_rvv10_gap_without_spin_orbit_coupling_eV": 5.26, "spin_orbit_coupling_included": true, "bare_ionisation_energy_eV": 5.77, "bare_electron_affinity_eV": -0.65}, "film": {"formula": "SrTl", "space_group": "Pm-3m", "lattice_lengths_A": [4.033, 4.033, 4.033], "face": "(111)", "cells_in_the_ending": 1, "outer_planes_before_relaxing": "Sr, Tl at 1.2 Å, Sr at 2.3 Å", "on_the_relaxed_bare_face": "each element's outermost atom lies at a depth of 0.0 Å for Sr and 1.2 Å for Tl", "note": "The lattice lengths are the unstrained crystal's, and the bare levels the strained film's.", "bare_work_function_eV": 2.47}, "fit": "2 cells of SrTl(111) on 1 of NdBO₃(011), with [10-1] along [100], in 54.2 Å² and 120 atoms; the film is strained by −0.1% and −3.6% in the plane and +1.1% along its normal", "values": {"electron_barrier_eV": 1.41, "hole_barrier_eV": 5.02, "work_of_separation_J_per_m2": 1.27, "shortest_distance_across_A": 2.43, "interface_dipole_eV": 1.72}, "standard_errors": {"work_of_separation_J_per_m2": 0.01, "electron_barrier_eV": 0.06, "hole_barrier_eV": 0.06, "interface_dipole_eV": 0.08, "shortest_distance_across_A": 0.04}, "definitions": {"electron_barrier_eV": "The substrate's conduction edge less the Fermi level.", "hole_barrier_eV": "The Fermi level less the substrate's valence edge.", "work_of_separation_J_per_m2": "The energy to part the interface into two relaxed slabs, with the film still strained.", "shortest_distance_across_A": "The shortest distance between an atom of the substrate and one of the film.", "interface_dipole_eV": "How far joining raises the film's levels against the substrate's, from where a common vacuum level puts them.", "standard_errors": "Rough allowances for tied endings, a field in a slab, charge in r²SCAN's bands or a semimetal's gap on the k-mesh. They aren't statistical, and leave out the method's own error."}, "search": ["the learned potential PET-MAD, with D3's dispersion, relaxed 32 placings of 2 pairs of endings, and has a work of separation of 1.18 J/m² for this one", "NdBO₃ ends, before relaxing and in one cell of its face, in Nd₂O₂, O₄ at 0.7 Å, B₄ at 1.4 Å, O₄ at 2.2 Å", "SrTl ends, before relaxing and in one cell of its face, in Sr, Tl at 1.2 Å, Sr at 2.3 Å", "the potential has no spin, and was given La in place of Nd"], "other_endings": ["in the same DFT with SrTl ending in Tl, Sr at 1.2 Å, Tl at 2.3 Å, which ranks 0.02 J/m² behind: electron barrier 1.44 eV, hole barrier 4.99 eV, dipole +1.84 eV and work of separation 1.24 J/m², with a bare work function of 2.62 eV for SrTl and Sr–O nearest across (its joined cell's furthest atom, of Tl, moved 3.32 Å; less sure, for a field in a slab, a rearranged joined cell, a rearranged bare slab and a slab that may have changed form)", "another pair of endings ties with the first, in this ranking or in the potential's alone, so its values could have come first"], "bonding": "shortest distance across 2.43 Å (Sr–O, the film's atom first); contacts within 1.17 times their covalent radii and 0.7 Å of both atoms' shortest: Sr–O 11.1 per nm² at 2.43–2.83 Å, Sr–B 3.7 per nm² at 2.93–3.10 Å, Tl–Nd 3.7 per nm² at 3.22–3.89 Å", "structure": {"cell_A": [[5.695, 0.0, 0.0], [0.0, 9.519, 0.0], [0.0, 0.0, 46.08]], "symbols": "Nd Nd O O O O O O B B B B O O O O O O Nd Nd Nd Nd O O O O O O B B B B O O O O O O Nd Nd Nd Nd O O O O O O B B B B O O O O O O Nd Nd Nd Nd O O O O O O B B B B O O O O O O Nd Nd Nd Nd O O O O O O B B B B O O O O O O Nd Nd Tl Sr Tl Sr Tl Sr Tl Sr Tl Sr Tl Sr Tl Sr Tl Sr Tl Sr Tl Sr", "substrate_atoms": 100, "positions_from_the_learned_potential_A": [[1.45, 2.32, 6.89], [1.4, 7.08, 6.89], [0.69, 4.68, 6.76], [2.15, 9.43, 6.76], [3.36, 5.96, 7.47], [5.19, 1.2, 7.46], [3.36, 3.52, 7.5], [5.18, 8.28, 7.5], [3.35, 4.75, 8.09], [5.19, 9.51, 8.09], [2.3, 9.44, 8.11], [0.54, 4.68, 8.11], [2.3, 1.11, 8.81], [0.54, 5.87, 8.81], [2.25, 8.27, 8.85], [0.59, 3.51, 8.85], [5.14, 0.01, 9.49], [3.4, 4.77, 9.49], [4.26, 2.39, 9.62], [4.29, 7.15, 9.61], [1.49, 4.86, 11.06], [1.36, 0.1, 11.05], [0.52, 7.2, 11.22], [2.33, 2.44, 11.22], [3.42, 8.56, 11.77], [5.12, 3.8, 11.77], [3.35, 6.19, 11.86], [5.19, 1.43, 11.86], [3.33, 7.41, 12.49], [5.22, 2.65, 12.49], [2.37, 2.47, 12.6], [0.48, 7.23, 12.6], [2.34, 3.69, 13.24], [0.5, 8.45, 13.24], [2.27, 1.32, 13.32], [0.58, 6.08, 13.32], [5.19, 2.68, 13.87], [3.35, 7.44, 13.87], [4.23, 5.03, 13.98], [4.32, 0.27, 13.98], [1.47, 7.52, 15.39], [1.38, 2.76, 15.39], [0.5, 0.35, 15.5], [2.34, 5.11, 15.5], [3.42, 1.71, 16.05], [5.12, 6.47, 16.05], [3.35, 8.86, 16.13], [5.19, 4.1, 16.13], [3.33, 0.55, 16.77], [5.22, 5.31, 16.77], [2.37, 5.14, 16.88], [0.48, 0.38, 16.88], [2.34, 6.36, 17.51], [0.5, 1.6, 17.51], [2.27, 3.99, 17.6], [0.58, 8.75, 17.6], [5.19, 5.35, 18.14], [3.35, 0.59, 18.14], [4.23, 7.69, 18.25], [4.32, 2.93, 18.25], [1.47, 0.67, 19.67], [1.38, 5.43, 19.67], [0.5, 3.02, 19.78], [2.34, 7.78, 19.78], [3.42, 4.38, 20.32], [5.12, 9.14, 20.32], [3.35, 2.01, 20.41], [5.19, 6.76, 20.41], [3.33, 3.22, 21.04], [5.22, 7.98, 21.04], [2.37, 7.81, 21.15], [0.48, 3.05, 21.15], [2.34, 9.03, 21.79], [0.5, 4.27, 21.79], [2.27, 6.68, 21.91], [0.58, 1.92, 21.92], [5.2, 8.01, 22.43], [3.35, 3.25, 22.43], [4.22, 0.84, 22.53], [4.33, 5.6, 22.54], [1.44, 3.32, 23.97], [1.41, 8.07, 23.96], [0.51, 5.64, 24.26], [2.34, 0.91, 24.19], [3.46, 6.99, 24.71], [5.07, 2.3, 24.77], [3.33, 4.63, 24.83], [5.24, 9.45, 24.81], [3.36, 5.85, 25.45], [5.16, 1.13, 25.46], [2.33, 0.95, 25.57], [0.52, 5.71, 25.65], [2.25, 2.17, 26.2], [0.62, 6.96, 26.23], [2.31, 9.31, 26.29], [0.53, 4.58, 26.42], [5.06, 1.14, 26.85], [3.44, 5.89, 26.83], [4.15, 3.47, 26.84], [4.37, 8.2, 26.76], [2.28, 5.97, 39.32], [2.28, 9.2, 38.56], [5.12, 7.64, 37.54], [2.27, 6.07, 35.99], [2.27, 9.25, 34.79], [5.11, 7.74, 33.67], [2.27, 5.95, 32.47], [2.23, 9.13, 31.49], [5.0, 8.01, 30.05], [1.61, 6.0, 28.45], [5.13, 1.21, 39.32], [5.13, 4.44, 38.56], [2.27, 2.88, 37.54], [5.12, 1.31, 35.99], [5.12, 4.49, 34.79], [2.26, 2.84, 33.68], [5.07, 1.4, 31.64], [5.12, 4.69, 31.3], [2.41, 3.2, 30.3], [1.3, 1.0, 28.27]], "relaxed_positions_A": [[1.45, 2.32, 6.89], [1.4, 7.08, 6.89], [0.69, 4.68, 6.76], [2.15, 9.43, 6.76], [3.36, 5.96, 7.47], [5.19, 1.2, 7.46], [3.36, 3.52, 7.5], [5.18, 8.28, 7.5], [3.35, 4.75, 8.09], [5.19, 9.51, 8.09], [2.3, 9.44, 8.11], [0.54, 4.68, 8.11], [2.3, 1.11, 8.81], [0.54, 5.87, 8.81], [2.25, 8.27, 8.85], [0.59, 3.51, 8.85], [5.14, 0.01, 9.49], [3.4, 4.77, 9.49], [4.26, 2.39, 9.62], [4.29, 7.15, 9.61], [1.49, 4.86, 11.06], [1.36, 0.1, 11.05], [0.52, 7.2, 11.22], [2.33, 2.44, 11.22], [3.42, 8.56, 11.77], [5.12, 3.8, 11.77], [3.35, 6.19, 11.86], [5.19, 1.43, 11.86], [3.33, 7.41, 12.49], [5.22, 2.65, 12.49], [2.37, 2.47, 12.6], [0.48, 7.23, 12.6], [2.34, 3.69, 13.24], [0.5, 8.45, 13.24], [2.27, 1.32, 13.32], [0.58, 6.08, 13.32], [5.19, 2.68, 13.87], [3.35, 7.44, 13.87], [4.23, 5.03, 13.98], [4.32, 0.27, 13.98], [1.47, 7.52, 15.39], [1.38, 2.76, 15.39], [0.5, 0.35, 15.5], [2.34, 5.11, 15.5], [3.42, 1.71, 16.05], [5.12, 6.47, 16.05], [3.35, 8.86, 16.13], [5.19, 4.1, 16.13], [3.33, 0.55, 16.77], [5.22, 5.31, 16.77], [2.37, 5.14, 16.88], [0.48, 0.38, 16.88], [2.34, 6.36, 17.51], [0.5, 1.6, 17.51], [2.27, 3.99, 17.6], [0.58, 8.75, 17.6], [5.19, 5.35, 18.14], [3.35, 0.59, 18.14], [4.23, 7.69, 18.25], [4.32, 2.93, 18.25], [1.47, 0.67, 19.67], [1.38, 5.43, 19.67], [0.5, 3.02, 19.78], [2.34, 7.78, 19.78], [3.42, 4.38, 20.32], [5.12, 9.14, 20.32], [3.35, 2.01, 20.41], [5.19, 6.76, 20.41], [3.33, 3.22, 21.04], [5.22, 7.98, 21.04], [2.37, 7.81, 21.15], [0.48, 3.05, 21.15], [2.34, 9.03, 21.79], [0.5, 4.27, 21.79], [2.27, 6.66, 21.88], [0.57, 1.9, 21.88], [5.19, 8.02, 22.42], [3.35, 3.26, 22.42], [4.22, 0.84, 22.52], [4.33, 5.6, 22.53], [1.45, 3.33, 23.94], [1.4, 8.08, 23.94], [0.5, 5.67, 24.09], [2.35, 0.93, 24.05], [3.44, 7.0, 24.59], [5.09, 2.29, 24.63], [3.33, 4.64, 24.71], [5.23, 9.45, 24.69], [3.35, 5.86, 25.34], [5.18, 1.14, 25.35], [2.36, 0.97, 25.42], [0.5, 5.73, 25.48], [2.3, 2.19, 26.05], [0.59, 6.97, 26.06], [2.31, 9.31, 26.12], [0.52, 4.57, 26.19], [5.06, 1.16, 26.72], [3.45, 5.9, 26.71], [4.18, 3.48, 26.72], [4.35, 8.21, 26.67], [2.26, 5.83, 39.17], [2.25, 9.06, 38.41], [5.1, 7.51, 37.39], [2.25, 5.93, 35.83], [2.25, 9.11, 34.64], [5.09, 7.63, 33.55], [2.25, 5.82, 32.46], [2.22, 8.96, 31.29], [4.98, 8.01, 29.83], [1.63, 6.04, 28.34], [5.1, 1.07, 39.17], [5.1, 4.3, 38.41], [2.25, 2.75, 37.39], [5.09, 1.17, 35.83], [5.09, 4.35, 34.64], [2.24, 2.69, 33.52], [5.07, 1.27, 31.68], [5.11, 4.63, 31.15], [2.38, 3.22, 30.15], [1.31, 0.99, 28.16]], "largest_force_eV_per_A": 0.047}, "notes_on_the_results": {"warnings": ["The slab of NdBO₃ carries a field, by which its levels are put 0.41 eV lower at the interface than in its middle. The values are less sure for that.", "The joined cell has rearranged, moving an atom of Sr in SrTl by 2.0 Å, and another search could end elsewhere."]}, "run_times": ["structure search with the learned potential PET-MAD and D3 (120 atoms): 408 s on 16 vCPUs (AMD EPYC).", "r²SCAN+rVV10 potentials and edges of a bulk crystal in our DFT code (20 atoms): 11 s on 16 vCPUs (Intel Xeon).", "HSE06 band edges of a bulk crystal in our DFT code (20 atoms): 146 s on 16 vCPUs (AMD EPYC).", "r²SCAN+rVV10 relaxation of a slab in our DFT code, 3 runs (120 atoms): 1,423 to 3,858 s each on 16 vCPUs (AMD EPYC, Intel Xeon).", "r²SCAN+rVV10 single point of a slab in our DFT code, 2 runs (120 atoms): 1,339 to 1,860 s each on 16 vCPUs (AMD EPYC, Intel Xeon).", "r²SCAN+rVV10 relaxation of a slab in our DFT code, 3 runs (20 to 100 atoms): 19 to 112 s each on 16 vCPUs (AMD EPYC).", "r²SCAN+rVV10 single point of a slab in our DFT code, 3 runs (20 to 100 atoms): 19 to 96 s each on 16 vCPUs (AMD EPYC)."]}